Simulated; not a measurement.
{"series": "Reactions with CH3C(O)OH in the gas: protolysis, by its H–CH3C(O)O, at a precursor's N(CH3)2", "what_changes": "the precursor, which may be a fragment of one or the product of its earlier exchanges, and may never have been made", "about": "These values are gathered from the members' own records, and the series may have further members that aren't given here. A pair of members is compared in the methods that have both. The methods disagree on it if two put it in opposite orders, each by more than any stated margin, and it's otherwise too close to tell if one is within that margin. Signs are counted likewise. A percentage is null where the mean size is within the margin. Agreement between methods doesn't show that they're right.", "quantities": [{"quantity": "the reaction's enthalpy at 298 K, in kJ/mol", "methods_and_checks": ["Single points in def2-TZVPD in PySCF, on ωB97X-D3(BJ) structures (or in a few cases ωB97X-V's) that the learned potential OrbMol-v2 proposed, with harmonic thermal terms. Each is one reaction of free molecules in the gas, which was listed by rule, and the pair may react faster in another way. Against measurements on small molecules, ωB97M-V missed three of our five marks. Its reaction enthalpies are off by 7 kJ/mol on average (8%) in 27 cases with no transition metal, which passed, and by 20 (24%) in 14 with one, which missed. Its 16 rates of abstraction are off threefold on average, which passed. Its 12 other rates are off twentyfold, and their changes between like cases by 106%, which missed. The worst are its only two of transition metals: Ti(NMe2)4 with NH3 is ten million times too slow, for no known reason, and Fe(CO)4 with H2, which changes spin, 20,000 times too fast. Its 20 activation energies are off by 7 kJ/mol (42%), which missed. In that order CCSD(T), which lacks that Ti case, is off by 6%, 16%, elevenfold, eightfold and 21%. Four more cases have no calculated rate. Nearly all the rates are of silanes and germanes, and none is of Mo, W, Ru, Rh or Ir, nor of an exchange between centres, a silylation, an addition to an oxo or a transfer of O."], "members": [{"member": "Si(CH3)3(N(CH3)2) + CH3C(O)OH → Si(CH3)3(OC(CH3)(O)) + HN(CH3)2", "note": "Its own record has doubts.", "ωB97M-V": -49.9, "PW6B95-D3(BJ)": -51.3, "PBE0-D3(BJ)": -46.2, "r²SCAN-D4": -51.2}, {"member": "SiH3N(CH3)2 + CH3C(O)OH → SiH3OC(CH3)(O) + HN(CH3)2", "note": "Its own record has doubts.", "ωB97M-V": -34.4, "PW6B95-D3(BJ)": -34.8, "PBE0-D3(BJ)": -30.0, "r²SCAN-D4": -34.7}], "agreement": {"margin": 4.0, "all methods": {"on_each_member's_sign": {"agree": 2, "disagree": 0}, "on_each_pair's_order": {"agree": 1, "disagree": 0}}, "PW6B95-D3(BJ) against ωB97M-V": {"on_each_member's_sign": {"agree": 2, "disagree": 0}, "on_each_pair's_order": {"agree": 1, "disagree": 0}, "mean_difference": -0.9, "mean_absolute_difference_as_percent_of_the_mean_size": 2.1, "mean_absolute_difference_in_changes_between_members_as_percent_of_their_mean_size": 6.5}, "PBE0-D3(BJ) against ωB97M-V": {"on_each_member's_sign": {"agree": 2, "disagree": 0}, "on_each_pair's_order": {"agree": 1, "disagree": 0}, "mean_difference": 4.05, "mean_absolute_difference_as_percent_of_the_mean_size": 9.6, "mean_absolute_difference_in_changes_between_members_as_percent_of_their_mean_size": 4.5}, "r²SCAN-D4 against ωB97M-V": {"on_each_member's_sign": {"agree": 2, "disagree": 0}, "on_each_pair's_order": {"agree": 1, "disagree": 0}, "mean_difference": -0.8, "mean_absolute_difference_as_percent_of_the_mean_size": 1.9, "mean_absolute_difference_in_changes_between_members_as_percent_of_their_mean_size": 6.5}}}, {"quantity": "the enthalpy of the fastest path's highest saddle over the free reactants at 298 K, in kJ/mol", "methods_and_checks": ["Single points in def2-TZVPD in PySCF, on ωB97X-D3(BJ) structures (or in a few cases ωB97X-V's) that the learned potential OrbMol-v2 proposed, with harmonic thermal terms. Each is one reaction of free molecules in the gas, which was listed by rule, and the pair may react faster in another way. Against measurements on small molecules, ωB97M-V missed three of our five marks. Its reaction enthalpies are off by 7 kJ/mol on average (8%) in 27 cases with no transition metal, which passed, and by 20 (24%) in 14 with one, which missed. Its 16 rates of abstraction are off threefold on average, which passed. Its 12 other rates are off twentyfold, and their changes between like cases by 106%, which missed. The worst are its only two of transition metals: Ti(NMe2)4 with NH3 is ten million times too slow, for no known reason, and Fe(CO)4 with H2, which changes spin, 20,000 times too fast. Its 20 activation energies are off by 7 kJ/mol (42%), which missed. In that order CCSD(T), which lacks that Ti case, is off by 6%, 16%, elevenfold, eightfold and 21%. Four more cases have no calculated rate. Nearly all the rates are of silanes and germanes, and none is of Mo, W, Ru, Rh or Ir, nor of an exchange between centres, a silylation, an addition to an oxo or a transfer of O."], "members": [{"member": "Si(CH3)3(N(CH3)2) + CH3C(O)OH → Si(CH3)3(OC(CH3)(O)) + HN(CH3)2", "note": "Its own record has doubts.", "ωB97M-V": 8.0, "PW6B95-D3(BJ)": 10.4, "PBE0-D3(BJ)": 10.2, "r²SCAN-D4": 5.0}, {"member": "SiH3N(CH3)2 + CH3C(O)OH → SiH3OC(CH3)(O) + HN(CH3)2", "note": "Its own record has doubts.", "ωB97M-V": -26.4, "PW6B95-D3(BJ)": -20.2, "PBE0-D3(BJ)": -32.0, "r²SCAN-D4": -37.7}], "agreement": {"margin": 4.0, "all methods": {"on_each_member's_sign": {"agree": 2, "disagree": 0}, "on_each_pair's_order": {"agree": 1, "disagree": 0}}, "PW6B95-D3(BJ) against ωB97M-V": {"on_each_member's_sign": {"agree": 2, "disagree": 0}, "on_each_pair's_order": {"agree": 1, "disagree": 0}, "mean_difference": 4.3, "mean_absolute_difference_as_percent_of_the_mean_size": 25.0, "mean_absolute_difference_in_changes_between_members_as_percent_of_their_mean_size": 11.0}, "PBE0-D3(BJ) against ωB97M-V": {"on_each_member's_sign": {"agree": 2, "disagree": 0}, "on_each_pair's_order": {"agree": 1, "disagree": 0}, "mean_difference": -1.7, "mean_absolute_difference_as_percent_of_the_mean_size": 22.7, "mean_absolute_difference_in_changes_between_members_as_percent_of_their_mean_size": 22.7}, "r²SCAN-D4 against ωB97M-V": {"on_each_member's_sign": {"agree": 2, "disagree": 0}, "on_each_pair's_order": {"agree": 1, "disagree": 0}, "mean_difference": -7.15, "mean_absolute_difference_as_percent_of_the_mean_size": 41.6, "mean_absolute_difference_in_changes_between_members_as_percent_of_their_mean_size": 24.1}}}]}